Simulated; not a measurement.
{"property": "how strain changes a point defect's energies", "host": "β-Ga2O3", "formula": "Ga2O3", "defect": "Cl on a site of O paired with Zn on a site of Ga", "symbol": "Cl_O–Zn_Ga", "method": "Plane-wave PAW DFT, in a supercell of 170 sites with one k-point away from Γ, Gaussian smearing of 0.01 eV and no symmetry, at 0 K and without vibrations, dispersion or spin–orbit coupling. Each charge starts from its own lowest site, structure and spin, which a search of many sites, rebonded shapes and random moves had found in r²SCAN and HSE06, without strain and with an older build. HSE06 relaxed the atoms to 0.005 eV/Å without strain, and to 0.01 at each strain of the series. DD-r²SCAN, r²SCAN and HSEsol each moved the atoms again, without strain. Each method has its own lattice and elastic constants, and its cutoff's middle is 510 eV in HSE06, 570 eV in DD-r²SCAN, 570 eV in r²SCAN and 570 eV in HSEsol. DD-r²SCAN is a dielectric-dependent global hybrid on r²SCAN, whose 26.5% of exact exchange is the inverse of r²SCAN's optical permittivity. G₀W₀ gives only the slope of the host's gap, on r²SCAN's orbitals and lattice and among 4×2×2 k-points, and warned that its gap or screening isn't converged. Each relaxed cell was searched for lower electronic states, with an open shell's net spin held. A strained one starts from the unstrained structure and magnetic order, so another form may come lower under strain. Dipoles come from the stress less the perfect supercell's, averaged over the defect's own symmetry. Charged formation energies have Kumagai and Oba's correction, with r²SCAN's static permittivity and its slope in the strain. Their dipoles take the band edge's own slope, in place of the program's estimated offset.", "known_error": "Against measurements, and as a share of their mean size, HSE06 missed the volumes of 12 dopants in Si, Ge, GaAs and diamond by 20% on average, the pressure shifts of 16 levels in Si, Ge, GaAs and InP by 19%, and the traceless dipoles of 6 defects in Si and diamond by 26%, with every clear sign right. Most of those levels' shifts are largely the band's own. No other host was checked, and so no oxide or nitride.", "definitions": "Strain and stress are positive in tension. The conventional cell's a lies along x and its b in the plane of x and y, and tensors are listed as xx, yy, zz, yz, xz and xy. The elastic dipole is minus the formation energy's slope in the strain, with the atoms' chemical potentials fixed. The relaxation volume is that energy's slope in the pressure, where 1 Å³ is 6.24 meV/GPa. It's the crystal's change of volume at a fixed number of sites. An atom's listed neighbours are only its nearest, and may leave out bonds that are over about a tenth longer. A charged defect's values depend on where its electrons go, and have the Fermi level tied to the valence band's top unless they name the conduction band. Where a strain splits either edge, dipoles and slopes take its mean, while the series takes the highest valence state and the lowest conduction one. Under biaxial strain the crystal is a film on the named plane with a free face, and under uniaxial stress a bar along the named direction with free sides, both by linear elasticity. The values hold only for the printed form and its copies under the host's symmetry. Any form on an unlike site or along an unlike bond wasn't strained, though it can lie close in energy and have slopes of the other sign.", "notes": ["All the methods share a supercell and k-point that needn't have the host's symmetry. Where an unpaired electron has nearly equal orbitals to choose from, that can pick one or turn the dipole.", "r²SCAN has no value for the charge +1, since its spin was shared out differently."], "host_crystal": {"space_group": "C2/m", "a_b_c_Å": {"HSE06": [12.279, 3.042, 5.808], "DD-r²SCAN": [12.163, 3.017, 5.77], "r²SCAN": [12.256, 3.04, 5.809], "HSEsol": [12.166, 3.019, 5.764]}, "β_in_HSE06_degrees": 103.8, "volume_per_atom_Å3": {"HSE06": 10.53, "DD-r²SCAN": 10.28, "r²SCAN": 10.51, "HSEsol": 10.28}, "bulk_modulus_GPa": {"HSE06": 181, "DD-r²SCAN": 197, "r²SCAN": 181, "HSEsol": 190}, "elastic_constants_in_HSE06_GPa": {"C11": 246, "C12": 127, "C13": 135, "C15": -19, "C22": 357, "C23": 81, "C25": 14, "C33": 358, "C35": 8, "C44": 52, "C46": 18, "C55": 76, "C66": 99}, "band_gap_eV": {"HSE06": 4.19, "DD-r²SCAN": 5.74, "r²SCAN": 3.02, "HSEsol": 4.31}, "gap_under_pressure_meV_per_GPa": {"HSE06": 46.3, "DD-r²SCAN": 44.7, "r²SCAN": 45.0, "HSEsol": 44.4, "G₀W₀": 53.8}, "dipole_to_add_per_unit_charge_for_the_conduction_band_in_HSE06_eV": [8.4, 7.8, 9.0, 0.0, -0.6, 0.0]}, "states": [{"charge": 2, "net_spin_μB": 0, "structure_in_HSE06": {"point_group_within_0.1_Å": "1", "in_words": "One Zn has 3 O at 1.85 to 1.91 Å, and lies 0.86 Å from a site of Ga, which in the perfect crystal has 4 neighbours at a mean 1.84 Å. One Cl has 1 O at 1.65 Å, and lies 0.86 Å from a site of O, which in the perfect crystal has 3 neighbours at a mean 1.91 Å. The host's other largest moves are O by 0.69 Å, Ga by 0.31 Å and Ga by 0.31 Å.", "nearest_atoms_Å": ["Zn -0.70 0.16 -1.04", "Cl 0.69 -0.16 1.05", "O 2.10 -0.94 0.68", "O -1.46 1.76 -0.48", "O -1.49 -1.46 -0.55", "O 1.08 0.20 -1.73", "Ga -0.35 -1.55 2.91", "Ga 3.04 -1.30 2.38"]}, "Bader_charges_and_volumes_in_HSE06": "Zn +1.33 e and 9.1 Å³; Cl +0.16 e and 17.2 Å³; the perfect host's Ga +2.01 e and 7.7 Å³; the perfect host's O -1.34 e and 12.4 Å³", "elastic_dipole_eV": {"HSE06": [7.9, 17.6, 20.5, 0.2, 1.7, 3.5], "DD-r²SCAN": [8.3, 18.2, 21.0, 0.0, 2.1, 3.9], "r²SCAN": [7.3, 16.8, 19.4, 0.0, 1.5, 3.7], "HSEsol": [7.7, 17.2, 19.8, 0.1, 1.6, 3.6]}, "relaxation_volume_Å3": {"HSE06": 12.6, "DD-r²SCAN": 11.9, "r²SCAN": 11.8, "HSEsol": 11.5}, "relaxation_volume_with_the_Fermi_level_at_the_conduction_band_Å3": {"HSE06": 27.4, "DD-r²SCAN": 26.2, "r²SCAN": 26.2, "HSEsol": 25.7}, "slopes_of_the_formation_energy": {"meV_per_%_of_biaxial_strain": {"(0 0 1)": {"HSE06": -133, "DD-r²SCAN": -136, "r²SCAN": -121, "HSEsol": -124}}, "meV_per_%_of_strain_under_uniaxial_stress": {"[1 0 0]": {"HSE06": 32, "DD-r²SCAN": 31, "r²SCAN": 34, "HSEsol": 32}}}}, {"charge": 1, "net_spin_μB": 1, "structure_in_HSE06": {"point_group_within_0.04_Å": "1", "in_words": "One Zn has 3 O at 1.84 to 1.93 Å and 1 Cl at 2.31 Å, and lies 0.60 Å from a site of Ga, which in the perfect crystal has 4 neighbours at a mean 1.84 Å. One Cl has 1 Zn at 2.31 Å and 2 Ga at 2.35 to 2.37 Å, and lies 0.35 Å from a site of O, which in the perfect crystal has 3 neighbours at a mean 1.91 Å. The largest moments, in μB, are 0.61 on O and 0.30 on O.", "nearest_atoms_Å": ["Zn -0.46 -0.06 -1.06", "Cl 0.45 0.06 1.06", "O -1.39 -1.63 -0.80", "O 1.19 0.05 -1.95", "O -1.30 1.68 -1.05", "Ga -0.21 1.70 2.61", "Ga -0.21 -1.63 2.59", "O -0.75 1.56 -3.31"]}, "Bader_charges_and_volumes_in_HSE06": "Zn +1.33 e and 9.3 Å³; Cl -0.64 e and 19.7 Å³", "elastic_dipole_eV": {"HSE06": [15.0, 16.2, 13.2, -0.8, 0.9, 0.6], "DD-r²SCAN": [15.6, 16.9, 15.0, -0.3, 0.6, 0.7], "HSEsol": [15.3, 16.3, 13.2, -0.9, 0.9, 0.5]}, "relaxation_volume_Å3": {"HSE06": 13.2, "DD-r²SCAN": 12.8, "HSEsol": 12.7}, "relaxation_volume_with_the_Fermi_level_at_the_conduction_band_Å3": {"HSE06": 20.6, "DD-r²SCAN": 20.0, "HSEsol": 19.8}, "slopes_of_the_formation_energy": {"meV_per_%_of_biaxial_strain": {"(0 0 1)": {"HSE06": -233, "DD-r²SCAN": -231, "HSEsol": -233}}, "meV_per_%_of_strain_under_uniaxial_stress": {"[1 0 0]": {"HSE06": -64, "DD-r²SCAN": -61, "HSEsol": -67}}}}, {"charge": 0, "net_spin_μB": 0, "structure_in_HSE06": {"point_group_within_0.1_Å": "m", "in_words": "One Zn has 3 O at 1.87 to 1.90 Å and 1 Cl at 2.35 Å, and lies 0.61 Å from a site of Ga, which in the perfect crystal has 4 neighbours at a mean 1.84 Å. One Cl has 2 Ga at 2.35 Å and 1 Zn at 2.35 Å, and lies 0.35 Å from a site of O, which in the perfect crystal has 3 neighbours at a mean 1.91 Å.", "nearest_atoms_Å": ["Zn -0.50 0.00 -1.07", "Cl 0.48 0.00 1.07", "O -1.36 1.64 -0.82", "O -1.36 -1.64 -0.82", "O 1.18 0.00 -1.95", "Ga -0.19 1.67 2.58", "Ga -0.19 -1.67 2.58"]}, "Bader_charges_and_volumes_in_HSE06": "Zn +1.32 e and 9.4 Å³; Cl -0.64 e and 19.6 Å³", "elastic_dipole_eV": {"HSE06": [10.4, 13.5, 14.6, 0.0, -0.2, 0.0], "DD-r²SCAN": [11.4, 14.5, 15.4, 0.0, -0.1, 0.0], "r²SCAN": [10.6, 13.4, 14.1, 0.0, -0.1, 0.0], "HSEsol": [10.6, 13.5, 14.4, 0.0, -0.1, 0.0]}, "relaxation_volume_Å3": {"HSE06": 11.0, "DD-r²SCAN": 10.8, "r²SCAN": 10.9, "HSEsol": 10.5}, "slopes_of_the_formation_energy": {"meV_per_%_of_biaxial_strain": {"(0 0 1)": {"HSE06": -150, "DD-r²SCAN": -161, "r²SCAN": -151, "HSEsol": -148}}, "meV_per_%_of_strain_under_uniaxial_stress": {"[1 0 0]": {"HSE06": -17, "DD-r²SCAN": -22, "r²SCAN": -20, "HSEsol": -20}}}}], "levels": [{"transition": "(+2/+1)", "above_the_valence_band_eV": {"HSE06": 0.32, "DD-r²SCAN": 0.77, "HSEsol": 0.4}, "growth_of_its_distance_from_the_valence_band_meV_per_GPa": {"HSE06": 4, "DD-r²SCAN": 6, "HSEsol": 7}, "growth_of_its_distance_from_the_conduction_band_meV_per_GPa": {"HSE06": 42, "DD-r²SCAN": 39, "HSEsol": 37}}, {"transition": "(+1/0)", "above_the_valence_band_eV": {"HSE06": 0.54, "DD-r²SCAN": 1.2, "HSEsol": 0.49}, "growth_of_its_distance_from_the_valence_band_meV_per_GPa": {"HSE06": -14, "DD-r²SCAN": -12, "HSEsol": -14}, "growth_of_its_distance_from_the_conduction_band_meV_per_GPa": {"HSE06": 60, "DD-r²SCAN": 57, "HSEsol": 58}}], "agreement_of_the_methods": "Each of the defect's volumes and slopes has 3 to 4 methods. Of the 15 that aren't close to zero, they agree on every sign, and their range is a median 8% of the largest size. They agree on the order of the charges' volumes. With r²SCAN in a supercell of 340 sites with its own shape and k-point, the relaxation volume of the charge +2 is 11.7 Å³ against 11.8, which differs by 1% of the host's volume per atom. Its dipole's components change by up to 0.2 eV and its principal values by 0.2, of at most 19.7. With r²SCAN in a supercell of 340 sites with its own shape and k-point, the relaxation volume of the charge 0 is 10.9 Å³ against 10.9, which differs by 0% of the host's volume per atom. Its dipole's components change by up to 0.1 eV and its principal values by 0.1, of at most 14.1.", "series_in_HSE06": {"hydrostatic_pressure": {"volume_change_%": [-1.5, 0.0, 1.5], "pressure_GPa": [2.8, 0.0, -2.63], "band_gap_eV": [4.316, 4.19, 4.065], "charge_+2": {"change_in_formation_energy_meV": [212, 0, -216], "the_same_at_the_conduction_band_meV": [464, 0, -466], "mean_distance_from_Zn_to_its_3_nearest_O_Å": [1.87, 1.876, 1.882], "mean_distance_from_Cl_to_its_1_nearest_O_Å": [1.65, 1.651, 1.651]}, "charge_+1": {"change_in_formation_energy_meV": [225, 0, -221], "the_same_at_the_conduction_band_meV": [351, 0, -346], "mean_distance_from_Zn_to_its_3_nearest_O_Å": [1.874, 1.882, 1.891], "mean_distance_from_Cl_to_its_1_nearest_Zn_Å": [2.3, 2.307, 2.315]}, "charge_0": {"change_in_formation_energy_meV": [188, 0, -184], "mean_distance_from_Zn_to_its_3_nearest_O_Å": [1.869, 1.877, 1.885], "mean_distance_from_Cl_to_its_2_nearest_Ga_Å": [2.338, 2.35, 2.361]}, "(+2/+1)_above_the_valence_band_eV": [0.329, 0.316, 0.311], "(+1/0)_above_the_valence_band_eV": [0.504, 0.541, 0.578]}, "biaxial_strain_on_(0 0 1)": {"strain_%": [-2.0, -1.0, 0.0, 1.0, 2.0], "stress_GPa": [-7.17, -3.62, 0.0, 3.62, 7.17], "volume_change_per_unit_strain": 1.39, "band_gap_eV": [4.386, 4.293, 4.19, 4.038, 3.861], "rise_of_the_valence_top_beyond_its_mean_slope_meV": [-2, -1, 0, 41, 98], "charge_+2": {"change_in_formation_energy_meV": [241, 127, 0, -56, -88], "the_same_at_the_conduction_band_meV": [633, 332, 0, -360, -747], "mean_distance_from_Zn_to_its_3_nearest_O_Å": [1.863, 1.868, 1.876, 1.886, 1.898], "mean_distance_from_Cl_to_its_1_nearest_O_Å": [1.654, 1.652, 1.651, 1.65, 1.65]}, "charge_+1": {"change_in_formation_energy_meV": [460, 233, 0, -192, -367], "the_same_at_the_conduction_band_meV": [656, 336, 0, -344, -696], "mean_distance_from_Zn_to_its_3_nearest_O_Å": [1.857, 1.869, 1.882, 1.896, 1.911], "mean_distance_from_Cl_to_its_1_nearest_Zn_Å": [2.336, 2.314, 2.307, 2.302, 2.298]}, "charge_0": {"change_in_formation_energy_meV": [314, 153, 0, -148, -292], "mean_distance_from_Zn_to_its_3_nearest_O_Å": [1.852, 1.864, 1.877, 1.891, 1.906], "mean_distance_from_Cl_to_its_2_nearest_Ga_Å": [2.335, 2.342, 2.35, 2.358, 2.367]}, "(+2/+1)_above_the_valence_band_eV": [0.535, 0.423, 0.316, 0.18, 0.037], "(+1/0)_above_the_valence_band_eV": [0.395, 0.461, 0.541, 0.585, 0.617], "notes": ["At -2%, the two levels of the charge +1 are in reverse order, so it isn't stable at any Fermi level there."]}, "uniaxial_stress_along_[1 0 0]": {"strain_%": [-1.0, 0.0, 1.0], "stress_GPa": [-1.6, 0.0, 1.59], "volume_change_per_unit_strain": 0.39, "band_gap_eV": [4.221, 4.19, 4.157], "charge_+2": {"change_in_formation_energy_meV": [-35, 0, 38], "the_same_at_the_conduction_band_meV": [26, 0, -28], "mean_distance_from_Zn_to_its_3_nearest_O_Å": [1.873, 1.876, 1.879], "mean_distance_from_Cl_to_its_1_nearest_O_Å": [1.65, 1.651, 1.651]}, "charge_+1": {"change_in_formation_energy_meV": [63, 0, -62], "the_same_at_the_conduction_band_meV": [94, 0, -95], "mean_distance_from_Zn_to_its_3_nearest_O_Å": [1.879, 1.882, 1.885], "mean_distance_from_Cl_to_its_1_nearest_Zn_Å": [2.304, 2.307, 2.309]}, "charge_0": {"change_in_formation_energy_meV": [18, 0, -16], "mean_distance_from_Zn_to_its_3_nearest_O_Å": [1.873, 1.877, 1.881], "mean_distance_from_Cl_to_its_2_nearest_Ga_Å": [2.353, 2.35, 2.347]}, "(+2/+1)_above_the_valence_band_eV": [0.414, 0.316, 0.216], "(+1/0)_above_the_valence_band_eV": [0.496, 0.541, 0.587]}}, "run_times": ["HSE06 relaxation and search for lower states of the perfect supercell, in the DFT code (170 atoms): 29 s on one H200.", "HSE06 relaxation and search for lower states, in the DFT code, 3 runs (170 atoms): 31 to 41 s each on one H100.", "HSE06 relaxations and searches for lower states under strain of the perfect supercell, in the DFT code, 2 runs (170 atoms): 53 to 57 s each on one H200.", "HSE06 relaxations and searches for lower states under strain of the perfect supercell, in the DFT code (170 atoms): 91 s on one H100.", "HSE06 relaxations and searches for lower states under strain, in the DFT code, 3 runs (170 atoms): 213 to 246 s each on one H100.", "DD-r²SCAN relaxation and search for lower states of the perfect supercell, in the DFT code (170 atoms): 42 s on one H200.", "DD-r²SCAN relaxation and search for lower states, in the DFT code, 3 runs (170 atoms): 43 to 60 s each on one H100.", "r²SCAN relaxation and search for lower states of the perfect supercell, in the DFT code (170 atoms): 139 s on 8 vCPUs (AMD EPYC).", "r²SCAN relaxation and search for lower states, in the DFT code, 3 runs (170 atoms): 196 to 641 s each on 8 vCPUs (AMD EPYC 9755).", "HSEsol relaxation and search for lower states of the perfect supercell, in the DFT code (170 atoms): 41 s on one H100.", "HSEsol relaxation and search for lower states, in the DFT code, 3 runs (170 atoms): 43 to 52 s each on one H100.", "r²SCAN relaxation and search for lower states of the perfect supercell, in the DFT code (340 atoms): 209 s on 32 vCPUs (Intel Xeon).", "r²SCAN relaxation and search for lower states, in the DFT code, 3 runs (340 atoms): 348 to 777 s each on 32 vCPUs (AMD EPYC 9755)."]}